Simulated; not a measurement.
{"series": "Co clusters on monolayer 1T-PtSe₂", "what_changes": "the number of atoms", "about": "These values are gathered from the members' own records, and the series may have further members that aren't given here. A pair of members is compared in the methods that have both. The methods disagree on it if two put it in opposite orders, each by more than any stated margin, and it's otherwise too close to tell if one is within that margin. Signs are counted likewise. A percentage is null where the mean size is within the margin. Agreement between methods doesn't show that they're right.", "quantities": [{"quantity": "heaped less flat, for the whole cluster (positive if flat is lower), in eV", "methods_and_checks": ["Slab DFT in our DFT code, on the lowest flat and heaped clusters that a search with learned potentials and DFT found. Each semilocal method relaxed those, and any hybrid's or VASP's values are single points. A positive binding is a gain. One that breaks or much stretches a bond of the slab counts as reacted, and is used only where no other was found, or where most clusters react. A cluster is heaped if an atom sits on top of others, or stands over 1.2 Å above one and clearly further from the slab, so an upright one counts. Any other is called flat, and can be tilted, puckered or even three-dimensional. Either may be a saddle. This method missed our own marks against measurements. In r²SCAN+rVV10, dimers' binding on metals had a median error of 47% (0.09 eV; always guessing the measured median gives 34%), too strong in 6 of 14, with the right sign in 10 of 11 changes over 0.1 eV. Lone atoms' binding, nearly all on metals, had a median error of 26% (0.53 eV; always guessing the measured median gives 15%), too strong in 21 of 26, with the right sign in 48 of 62 changes over 0.1 eV. Whether the flat cluster of six is the lower gave the observed wetting in 50 of 59 pairs, and wrongly said 'wets' in 9 and 'does not wet' in 0, while guessing that metals alone are wetted gets 50. No nitride, silica or passivated face was among these. The search can miss a form's lowest cluster, and the slab, its mesh or a sheet's cell can be too small. A search of twice the effort from another seed, on 25 random pairs whose surface mostly stays intact, ended over 0.1 eV lower for 8 of 129 structures and as much higher for 1 (by at most 1.2 eV, or 11% of that one's binding against free atoms). It found 6 forms that the first hadn't, and missed 3. With a denser mesh (and a metal one layer thicker) or a wider sheet, the binding per atom of 12 clusters of four against free atoms moved by at most 0.09 eV (2%). Heaped less flat moved by at most 0.11 eV (10% of its mean size), but for one case whose new search missed the lowest heap, by 2.0 eV."], "members": [{"member": "2 atoms", "note": "A reacted structure lies 1.8 eV lower in r²SCAN+rVV10. Its own record lists doubts.", "r²SCAN+rVV10": 0.59, "PBEsol": 0.76, "rev-vdW-DF2": 0.45, "HSE06+D3(BJ)": 0.6}, {"member": "3 atoms", "note": "A reacted structure lies 3.8 eV lower in r²SCAN+rVV10. Its own record lists doubts.", "r²SCAN+rVV10": 0.44}, {"member": "4 atoms", "note": "Its flat form's atoms differ in height by 1.1 Å, so that form isn't a level layer. A reacted structure lies 5.0 eV lower in r²SCAN+rVV10. Its own record lists doubts.", "r²SCAN+rVV10": -0.34, "HSE06+D3(BJ)": 0.05}, {"member": "5 atoms", "note": "Its flat form's atoms differ in height by 1.6 Å, so that form isn't a level layer. A reacted structure lies 6.1 eV lower in r²SCAN+rVV10. Its own record lists doubts.", "r²SCAN+rVV10": 0.07, "PBEsol": 0.15}, {"member": "6 atoms", "note": "Its flat form's atoms differ in height by 1.6 Å, so that form isn't a level layer. A reacted structure lies 6.5 eV lower in r²SCAN+rVV10. Its own record lists doubts.", "r²SCAN+rVV10": -0.14, "HSE06+D3(BJ)": 0.1}], "agreement": {"margin": 0.05, "all methods": {"on_each_member's_sign": {"agree": 2, "disagree": 1, "too_close_to_tell": 1}, "on_each_pair's_order": {"agree": 3, "disagree": 0, "too_close_to_tell": 1}}, "HSE06+D3(BJ) against r²SCAN+rVV10": {"on_each_member's_sign": {"agree": 1, "disagree": 1, "too_close_to_tell": 1}, "on_each_pair's_order": {"agree": 2, "disagree": 0, "too_close_to_tell": 1}, "mean_difference": 0.213, "mean_absolute_difference_as_percent_of_the_mean_size": 59.8, "mean_absolute_difference_in_changes_between_members_as_percent_of_their_mean_size": 40.9}, "PBEsol against r²SCAN+rVV10": {"on_each_member's_sign": {"agree": 2, "disagree": 0}, "on_each_pair's_order": {"agree": 1, "disagree": 0}, "mean_difference": 0.125, "mean_absolute_difference_as_percent_of_the_mean_size": 37.9, "mean_absolute_difference_in_changes_between_members_as_percent_of_their_mean_size": 17.3}}}, {"quantity": "binding of the last atom, against a lone adatom, in eV", "methods_and_checks": ["Slab DFT in our DFT code, on the lowest flat and heaped clusters that a search with learned potentials and DFT found. Each semilocal method relaxed those, and any hybrid's or VASP's values are single points. A positive binding is a gain. One that breaks or much stretches a bond of the slab counts as reacted, and is used only where no other was found, or where most clusters react. A cluster is heaped if an atom sits on top of others, or stands over 1.2 Å above one and clearly further from the slab, so an upright one counts. Any other is called flat, and can be tilted, puckered or even three-dimensional. Either may be a saddle. This method missed our own marks against measurements. In r²SCAN+rVV10, dimers' binding on metals had a median error of 47% (0.09 eV; always guessing the measured median gives 34%), too strong in 6 of 14, with the right sign in 10 of 11 changes over 0.1 eV. Lone atoms' binding, nearly all on metals, had a median error of 26% (0.53 eV; always guessing the measured median gives 15%), too strong in 21 of 26, with the right sign in 48 of 62 changes over 0.1 eV. Whether the flat cluster of six is the lower gave the observed wetting in 50 of 59 pairs, and wrongly said 'wets' in 9 and 'does not wet' in 0, while guessing that metals alone are wetted gets 50. No nitride, silica or passivated face was among these. The search can miss a form's lowest cluster, and the slab, its mesh or a sheet's cell can be too small. A search of twice the effort from another seed, on 25 random pairs whose surface mostly stays intact, ended over 0.1 eV lower for 8 of 129 structures and as much higher for 1 (by at most 1.2 eV, or 11% of that one's binding against free atoms). It found 6 forms that the first hadn't, and missed 3. With a denser mesh (and a metal one layer thicker) or a wider sheet, the binding per atom of 12 clusters of four against free atoms moved by at most 0.09 eV (2%). Heaped less flat moved by at most 0.11 eV (10% of its mean size), but for one case whose new search missed the lowest heap, by 2.0 eV."], "members": [{"member": "2 atoms", "note": "A reacted structure lies 1.8 eV lower in r²SCAN+rVV10. Its own record lists doubts.", "r²SCAN+rVV10": -0.17, "HSE06+D3(BJ)": -0.39}, {"member": "3 atoms", "note": "A reacted structure lies 3.8 eV lower in r²SCAN+rVV10. Its own record lists doubts.", "r²SCAN+rVV10": 0.79}, {"member": "4 atoms", "note": "Its flat form's atoms differ in height by 1.1 Å, so that form isn't a level layer. A reacted structure lies 5.0 eV lower in r²SCAN+rVV10. Its own record lists doubts.", "r²SCAN+rVV10": 0.61}, {"member": "5 atoms", "note": "Its flat form's atoms differ in height by 1.6 Å, so that form isn't a level layer. A reacted structure lies 6.1 eV lower in r²SCAN+rVV10. Its own record lists doubts.", "r²SCAN+rVV10": 0.63}, {"member": "6 atoms", "note": "Its flat form's atoms differ in height by 1.6 Å, so that form isn't a level layer. A reacted structure lies 6.5 eV lower in r²SCAN+rVV10. Its own record lists doubts.", "r²SCAN+rVV10": 1.12}]}, {"quantity": "energy per atom over the bulk metal, in eV", "methods_and_checks": ["Slab DFT in our DFT code, on the lowest flat and heaped clusters that a search with learned potentials and DFT found. Each semilocal method relaxed those, and any hybrid's or VASP's values are single points. A positive binding is a gain. One that breaks or much stretches a bond of the slab counts as reacted, and is used only where no other was found, or where most clusters react. A cluster is heaped if an atom sits on top of others, or stands over 1.2 Å above one and clearly further from the slab, so an upright one counts. Any other is called flat, and can be tilted, puckered or even three-dimensional. Either may be a saddle. This method missed our own marks against measurements. In r²SCAN+rVV10, dimers' binding on metals had a median error of 47% (0.09 eV; always guessing the measured median gives 34%), too strong in 6 of 14, with the right sign in 10 of 11 changes over 0.1 eV. Lone atoms' binding, nearly all on metals, had a median error of 26% (0.53 eV; always guessing the measured median gives 15%), too strong in 21 of 26, with the right sign in 48 of 62 changes over 0.1 eV. Whether the flat cluster of six is the lower gave the observed wetting in 50 of 59 pairs, and wrongly said 'wets' in 9 and 'does not wet' in 0, while guessing that metals alone are wetted gets 50. No nitride, silica or passivated face was among these. The search can miss a form's lowest cluster, and the slab, its mesh or a sheet's cell can be too small. A search of twice the effort from another seed, on 25 random pairs whose surface mostly stays intact, ended over 0.1 eV lower for 8 of 129 structures and as much higher for 1 (by at most 1.2 eV, or 11% of that one's binding against free atoms). It found 6 forms that the first hadn't, and missed 3. With a denser mesh (and a metal one layer thicker) or a wider sheet, the binding per atom of 12 clusters of four against free atoms moved by at most 0.09 eV (2%). Heaped less flat moved by at most 0.11 eV (10% of its mean size), but for one case whose new search missed the lowest heap, by 2.0 eV."], "members": [{"member": "2 atoms", "note": "A reacted structure lies 1.8 eV lower in r²SCAN+rVV10. Its own record lists doubts.", "r²SCAN+rVV10": 2.45, "PBEsol": 2.6, "rev-vdW-DF2": 2.51}, {"member": "3 atoms", "note": "A reacted structure lies 3.8 eV lower in r²SCAN+rVV10. Its own record lists doubts.", "r²SCAN+rVV10": 2.16}, {"member": "4 atoms", "note": "Its flat form's atoms differ in height by 1.1 Å, so that form isn't a level layer. A reacted structure lies 5.0 eV lower in r²SCAN+rVV10. Its own record lists doubts.", "r²SCAN+rVV10": 2.06, "PBEsol": 2.1, "rev-vdW-DF2": 2.02}, {"member": "5 atoms", "note": "Its flat form's atoms differ in height by 1.6 Å, so that form isn't a level layer. A reacted structure lies 6.1 eV lower in r²SCAN+rVV10. Its own record lists doubts.", "r²SCAN+rVV10": 1.99, "PBEsol": 2.03}, {"member": "6 atoms", "note": "Its flat form's atoms differ in height by 1.6 Å, so that form isn't a level layer. A reacted structure lies 6.5 eV lower in r²SCAN+rVV10. Its own record lists doubts.", "r²SCAN+rVV10": 1.87, "PBEsol": 1.93, "rev-vdW-DF2": 1.87}], "agreement": {"margin": 0.04, "all methods": {"on_each_member's_sign": {"agree": 4, "disagree": 0}, "on_each_pair's_order": {"agree": 6, "disagree": 0}}, "PBEsol against r²SCAN+rVV10": {"on_each_member's_sign": {"agree": 4, "disagree": 0}, "on_each_pair's_order": {"agree": 6, "disagree": 0}, "mean_difference": 0.0725, "mean_absolute_difference_as_percent_of_the_mean_size": 3.5, "mean_absolute_difference_in_changes_between_members_as_percent_of_their_mean_size": 19.3}, "rev-vdW-DF2 against r²SCAN+rVV10": {"on_each_member's_sign": {"agree": 3, "disagree": 0}, "on_each_pair's_order": {"agree": 3, "disagree": 0}, "mean_difference": 0.00667, "mean_absolute_difference_as_percent_of_the_mean_size": 1.6, "mean_absolute_difference_in_changes_between_members_as_percent_of_their_mean_size": 17.2}}}]}